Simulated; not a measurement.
{"formula": "NaAc2NbO6", "space_group": "P2_1/c", "property": "band gap", "method": {"name": "HSE06, without phonons or spin–orbit coupling, but for the values that name the coupling", "program": "dft"}, "notes": ["HSE06's band edges were sought on its k-mesh, at points where the ground state's bands lie at or near their edges, and where its own levels pointed to a narrower gap. So a place that symmetry doesn't fix is usually taken from those bands, and is only rough.", "The change that spin–orbit coupling makes to the gap is from HSE06 made self-consistent with it.", "Coordinates of k are in the reciprocal axes of the conventional cell."], "values": {"band_gap_eV": 5.11, "gap_type": "indirect", "valence_top_at": "zone-boundary point k = (0, 0.5, 0)", "conduction_bottom_at": "Γ", "least_direct_gap_eV": 5.24, "least_direct_gap_at": "near k = (0.2, 0, −0.2)", "band_gap_with_spin_orbit_eV": 5.07, "least_direct_gap_with_spin_orbit_eV": 5.2}, "structure": {"cell": {"a": 5.828, "b": 6.034, "c": 10.093, "beta": 124.96}, "sites": [["Na", "2a", 0, 0, 0], ["Ac", "4e", 0.2369, 0.0527, 0.7478], ["Nb", "2d", 0.5, 0, 0.5], ["O", "4e", 0.1761, 0.18, 0.4549], ["O", "4e", 0.2672, 0.7253, 0.4437], ["O", "4e", 0.3671, 0.0379, 0.2702]], "relaxed_in": "r²SCAN", "starting_structure": "a guess, made by putting other elements into another crystal's structure, and relaxing or resizing it with learned potentials"}, "ground_state": {"method": "r²SCAN", "program": "dft", "energy_above_hull_meV_per_atom": 0, "band_gap_eV": 4.05, "band_gap_with_spin_orbit_eV": 4.02, "magnetic_order": "none"}, "notes_on_the_results": {"on_the_method": {"known_error": "In our tests on 35 oxides of early transition metals to which it gave over 4 eV, HSE06's gap was always wider than the measured one, mostly an edge of absorption, by 1.0 eV on average."}}, "run_times": {"this_property": ["HSE06 single point with band energies, 2 runs (20 atoms): 26 s (18 k-points, bands at 3 k-points) and 39 s (24 k-points, bands at 8 k-points) on 32 vCPUs (Intel Xeon).", "HSE06+SOC single point with band energies (20 atoms, 18 k-points, bands at 3 k-points): 27 min on 32 vCPUs (Intel Xeon).", "Together these used 15 vCPU-hours."]}}